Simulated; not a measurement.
{"formula": "Fr2NaAs", "space_group": "P6_3/mmc", "property": "effective masses", "method": {"name": "r²SCAN+rVV10 without spin–orbit coupling or phonons, as the bare bands' conductivity masses, averaged over each edge's carriers at 300 K", "program": "The DFT code and BoltzTraP2 26.3.1", "known_error": "In our tests against HSE06 with spin–orbit coupling, r²SCAN's mean masses were 8% off for the electrons of 12 semiconductors and 13% off for the holes of nine, which were mostly too light."}, "notes": ["A carrier's mass is the harmonic mean over directions.", "The distance to the next band is the least at one k-point, among the states within 0.1 eV of the edge.", "Spin–orbit coupling on its heavy atoms can change the masses markedly.", "Spin–orbit coupling splits a degenerate valence top, and can make the holes' density-of-states mass lighter.", "The remaining notes are on the crystal's structure and ground state.", "Nearly all the compounds of Fr from which the hull is built are copies of like elements' compounds, so a missing competing phase is likelier than usual.", "The ground state's two gaps alone don't show whether spin–orbit coupling has inverted the bands."], "caution": "Some of these results are doubtful; see the notes after them.", "structure": {"cell": {"a": 5.291, "c": 14.299}, "sites": [["Fr", "4f", "1/3", "2/3", 0.601], ["Na", "2b", 0, 0, 0.25], ["As", "2c", "1/3", "2/3", 0.25]], "relaxed_in": "r²SCAN+rVV10", "starting_structure": "a guess, made by putting other elements into another crystal's structure, with its cell estimated from like compounds, by learned potentials and a fit to DFT's volumes"}, "values": {"electron_mass_mₑ": 0.11, "electron_masses_by_direction_mₑ": {"in the ab plane": 0.096, "along c": 0.17}, "electron_density_of_states_mass_mₑ": 0.11, "effective_density_of_conduction_states_at_300_K_per_cm3": 8.6e+17, "conduction_bottom_at": "Γ", "distance_to_the_next_conduction_band_eV": 1.31, "hole_mass_mₑ": 2.7, "hole_masses_by_direction_mₑ": {"in the ab plane": 1.9, "along c": 38}, "hole_density_of_states_mass_mₑ": 6.8, "effective_density_of_valence_states_at_300_K_per_cm3": 4.5e+20, "valence_top_at": "H", "distance_to_the_next_valence_band_eV": 0.0}, "ground_state": {"method": "r²SCAN+rVV10", "program": "dft", "energy_above_hull_meV_per_atom": 3, "magnetic_order": "none"}, "notes_on_the_results": {"notes": ["Two bands meet at the valence top, to within 5 meV.", "Spin–orbit coupling may invert these bands, which would make these masses false.", "The remaining notes are on the crystal's structure and ground state.", "In r²SCAN+rVV10, a gap as narrow as this crystal's is often half the real one, or less."]}, "run_times": {"this_property": ["r²SCAN+rVV10 single point with band energies, 2 runs (8 atoms, 108 k-points): 37 s (bands at 20 k-points) and 40 s (bands at 23 k-points) on 4 vCPUs (Intel Xeon).", "r²SCAN+rVV10 single point with band energies, 4 runs (8 atoms, 108 k-points): from 22 s (bands at 77 k-points) to 58 s (bands at 320 k-points) on 16 vCPUs (Intel Xeon), summing to 2.8 min.", "BoltzTraP2, band interpolation and Boltzmann transport (8 atoms, 5 bands, 214 irreducible k-points): 9 s on 4 vCPUs (Intel Xeon).", "Together these used 51 vCPU-minutes."]}}